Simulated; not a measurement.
{"series": "Wet etching by HF with HCl, with 3 further water molecules: SiF₃ bound to SiH₃ through a bridge", "what_changes": "the bridge", "about": "These values are gathered from the members' own records, and the series may have further members that aren't given here. A pair of members is compared in the methods that have both. The methods disagree on it if two put it in opposite orders, each by more than any stated margin, and it's otherwise too close to tell if one is within that margin. Signs are counted likewise. A percentage is null where the mean size is within the margin. Agreement between methods doesn't show that they're right.", "quantities": [{"quantity": "the free-energy barrier at 25 °C, in kJ/mol, as the largest rise from the separate reactants, their complex or an intermediate", "methods_and_checks": ["Each cluster is a free molecule, whose name gives the bond that breaks after a dash, or as atoms 1 and 2 of its SMILES, and one step's rate isn't a film's etch rate. The functionals' values are def2-TZVPD single points by PySCF 2.15.1, in SMD water unless another continuum is named, on B3LYP-D4's structures, which a learned potential proposed, and with B3LYP-D4's vibrations. Any CCSD(T) is Psi4 1.11's DLPNO, with MP2's correction to the basis limit and ωB97M-V's solvation. The separate reactants are the cluster alone, and the etchant with its waters, each at 1 mol/L but for water, which is pure. Every method's barrier is along the path whose top is the lowest found by ωB97M-V, though it may start from a minimum beside that path, and every method's highest free energy is on that same path, which needn't be the lowest by the other methods. These calculations missed their check against measurements. ωB97M-V's barriers are 13 kJ/mol (17%) off on average for molecules in water, and order 49 of 53 clearly different pairs rightly, but its differences are about as far off as the measured ones are large. Against films' etch rates it's 27 kJ/mol (30%) off for Si, Ge and their compounds, and 44 (54%) too low for metals' oxides. It orders only 24 of 35 clear pairs of films rightly, and wrongly makes nitride faster than silica in dilute HF, and Ge slower than Si in H₂O₂.", "The etchant's parts start together, and the cost of bringing them together from a dilute bath is left out."], "members": [{"member": "SiF₃–OSiH₃", "note": "Associative. Its zero leaves out the coming together of Cl⁻, H₃O⁺ and HF from a dilute bath, whose free energy is +45 kJ/mol by ωB97M-V at 1 mol/L, from three waters round each.", "ωB97M-V": 39.9, "PBE0-D3(BJ)": 47.9, "r²SCAN-D4": 40.2, "LC-ωPBE-D3(BJ)": 44.6, "CCSD(T)": 44.2}, {"member": "SiF₃–NHSiH₃", "note": "Associative. Its zero leaves out the coming together of Cl⁻, H₃O⁺ and HF from a dilute bath, whose free energy is +45 kJ/mol by ωB97M-V at 1 mol/L, from three waters round each.", "ωB97M-V": 61.7, "PBE0-D3(BJ)": 59.3, "r²SCAN-D4": 58.8, "LC-ωPBE-D3(BJ)": 65.8, "CCSD(T)": 61.4, "ωB97M-V in C-PCM": 66.7}, {"member": "SiF₃–N(SiH₃)₂", "note": "Associative. Its zero leaves out the coming together of Cl⁻, H₃O⁺ and HF from a dilute bath, whose free energy is +45 kJ/mol by ωB97M-V at 1 mol/L, from three waters round each.", "ωB97M-V": 40.2, "PBE0-D3(BJ)": 49.0, "r²SCAN-D4": 41.0, "LC-ωPBE-D3(BJ)": 45.9, "ωB97M-V in C-PCM": 54.0}]}, {"quantity": "the path's highest free energy above the separate reactants at 25 °C, in kJ/mol", "methods_and_checks": ["Each cluster is a free molecule, whose name gives the bond that breaks after a dash, or as atoms 1 and 2 of its SMILES, and one step's rate isn't a film's etch rate. The functionals' values are def2-TZVPD single points by PySCF 2.15.1, in SMD water unless another continuum is named, on B3LYP-D4's structures, which a learned potential proposed, and with B3LYP-D4's vibrations. Any CCSD(T) is Psi4 1.11's DLPNO, with MP2's correction to the basis limit and ωB97M-V's solvation. The separate reactants are the cluster alone, and the etchant with its waters, each at 1 mol/L but for water, which is pure. Every method's barrier is along the path whose top is the lowest found by ωB97M-V, though it may start from a minimum beside that path, and every method's highest free energy is on that same path, which needn't be the lowest by the other methods. These calculations missed their check against measurements. ωB97M-V's barriers are 13 kJ/mol (17%) off on average for molecules in water, and order 49 of 53 clearly different pairs rightly, but its differences are about as far off as the measured ones are large. Against films' etch rates it's 27 kJ/mol (30%) off for Si, Ge and their compounds, and 44 (54%) too low for metals' oxides. It orders only 24 of 35 clear pairs of films rightly, and wrongly makes nitride faster than silica in dilute HF, and Ge slower than Si in H₂O₂.", "The etchant's parts start together, and the cost of bringing them together from a dilute bath is left out."], "members": [{"member": "SiF₃–OSiH₃", "ωB97M-V": 39.9, "PBE0-D3(BJ)": 47.9, "r²SCAN-D4": 40.2, "LC-ωPBE-D3(BJ)": 44.6, "CCSD(T)": 44.2}, {"member": "SiF₃–NHSiH₃", "ωB97M-V": 33.0, "PBE0-D3(BJ)": 39.5, "r²SCAN-D4": 31.5, "LC-ωPBE-D3(BJ)": 38.0, "CCSD(T)": 36.2, "ωB97M-V in C-PCM": 40.6}, {"member": "SiF₃–N(SiH₃)₂", "ωB97M-V": 40.2, "PBE0-D3(BJ)": 49.0, "r²SCAN-D4": 41.0, "LC-ωPBE-D3(BJ)": 45.9, "ωB97M-V in C-PCM": 54.0}]}]}